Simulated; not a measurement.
{"title": "Diffusion of Cr through HfB₂, as an interstitial", "series": ["Cr in conducting borides, oxides and phosphides, between the sites", "Guests in HfB₂, between the sites"], "method": "Plane-wave PAW DFT in our DFT code, in a neutral periodic cell of the ideal crystal, of fixed size, at 0 K, with no zero-point energy or spin–orbit coupling. The learned potential PET-OMat-S 1.0 proposed starting structures, and gives none of the values. r²SCAN relaxed them with quicker settings: a 2×2×2 k-mesh, a smearing of 0.2 eV, coarser grids, larger cores for a host's late metals, and plane waves that fade out around 390 eV. r²SCAN's energies are single points at those structures, on a 5×5×5 mesh (interpolated from a coarser one) with that cutoff at 510 eV and a search for lower electronic and magnetic states, and are extrapolated from a smearing of 0.1 eV to none. PBEsol, RPBE and optB86b-vdW gave single points on the coarse mesh, with spin only where r²SCAN has moments and with those structures stretched to each one's own lattice, and take r²SCAN's correction for the mesh.", "search": "The potential found 14 forms and tried 88 paths between them. r²SCAN then made 28 relaxations, screened the saddles that could matter by single points, and made 14 climbing-image elastic bands, from bent starts. No saddle's vibrations were calculated. The search lets the guest push out a host atom that stays near, but adds no other defect to the ideal crystal. This is diffusion through the perfect lattice, while in a real film grain boundaries are often much faster.", "definitions": "The migration barrier is the highest saddle of the lowest path found on which the guest can travel without end, over the defect's lowest form. The highest saddle over the guest's own element is the solution energy plus the barrier. The guest comes from body-centred cubic Cr, begun antiferromagnetic, whose atoms' moments, in μB, are 2.5 in r²SCAN, 0.0 in PBEsol, 1.4 in RPBE and 0.8 in optB86b-vdW. A relaxation volume is by how much the defect would swell the crystal at a fixed shape (which the bulk modulus also assumes), and directions are on the conventional cell's three axes.", "known_errors": "Interstitials' barriers in compounds haven't been checked against measurements. In tests, a final mesh 1.6 times as dense moved 9 barriers by 0.01 eV on average (0.4% of their size, and 0.03 eV at most), and 21 vacancies' formation energies by 0.03 eV on average (1.4% of their size, and 0.13 eV at most). Cells of twice the size moved 14 barriers by 0.09 eV on average (3.0% of their size, and 0.39 eV at most), and 12 vacancies' formation energies by 0.07 eV on average (2.3% of their size, and 0.29 eV at most). VASP in our DFT code's place moved 7 barriers by 0.01 eV on average (0.3% of their size, and 0.02 eV at most), and 4 vacancies' formation energies by 0.01 eV on average (0.3% of their size, and 0.02 eV at most). The search can miss a lower path or form. Of 53 routes that a test searched again, twice as hard and with other potentials, 4 ended with a saddle or a resting form over 0.1 eV lower, and 2 with one that much higher, by up to 23% of the barrier. ", "host": {"name": "HfB₂", "structure": "AlB₂ type", "space_group": "P6/mmm (191)", "r²SCAN lattice constants, Å": [3.137, 3.137, 3.479], "r²SCAN bulk modulus, GPa": 258, "supercell": "192 sites, at least 12.55 Å from their images", "formation energy, eV per atom": {"r²SCAN": -1.07, "PBEsol": -1.08, "RPBE": -0.98, "optB86b-vdW": -1.04}, "r²SCAN mean Bader charges, e": {"Hf": 1.7, "B": -0.85}, "r²SCAN chemical potentials, in eV from the pure elements'": {"Hf-rich": {"Hf": 0.0, "B": -1.6}, "B-rich": {"Hf": -3.21, "B": 0.0}}}, "values": {"migration barrier, eV": {"r²SCAN": 1.76, "PBEsol": 1.25, "RPBE": 1.79, "optB86b-vdW": 1.43}, "solution energy, eV": {"r²SCAN": 10.16, "PBEsol": 10.21, "RPBE": 9.56, "optB86b-vdW": 9.87}, "highest saddle over the guest's own element, eV": {"r²SCAN": 11.91, "PBEsol": 11.45, "RPBE": 11.35, "optB86b-vdW": 11.3}, "directions": "That barrier is for travel within the (0 0 1) plane or any equivalent.", "migration barrier in all three dimensions, eV": {"r²SCAN": 1.91, "PBEsol": 1.49, "RPBE": 1.9, "optB86b-vdW": 1.61}, "with the guest never resting on a host atom's site": {"lowest such form over the lowest of all, eV": {"r²SCAN": 0.96, "PBEsol": 0.67, "RPBE": 0.91, "optB86b-vdW": 0.73}, "migration barrier from that form, eV": {"r²SCAN": 0.8, "PBEsol": 0.58, "RPBE": 0.89, "optB86b-vdW": 0.7}}, "agreement": "r²SCAN, PBEsol, RPBE and optB86b-vdW put the migration barrier from 1.25 to 1.79 eV, a spread of 31% of r²SCAN's value."}, "rates": {"about": "Each is log₁₀ of a rate in s⁻¹, as ν exp(−E/kT) with that functional's energy. ν is 5.7 THz, the frequency in a sine-shaped well of the limiting hop's r²SCAN height, length and mass. That leaves out the entropy and the number of equivalent hops, which can add two or more decades, and an error of 0.1 eV is 0.75 decades at 400 °C.", "one interstitial's passages over the highest saddle": {"100 °C": {"r²SCAN": -11.0, "PBEsol": -4.1, "RPBE": -11.5, "optB86b-vdW": -6.6}, "400 °C": {"r²SCAN": -0.4, "PBEsol": 3.4, "RPBE": -0.7, "optB86b-vdW": 2.1}, "800 °C": {"r²SCAN": 4.5, "PBEsol": 6.9, "RPBE": 4.3, "optB86b-vdW": 6.0}}}, "the lowest form, in r²SCAN": {"form": "The guest is on a site of B, 0.11 Å from its centre. Empty or shared site: B (1.7 Å from the guest). An atom of B (2.0 Å from the guest) lies off the sites, 1.47 Å from an atom of B. An atom of B (2.0 Å from the guest) lies off the sites, 1.47 Å from an atom of B.", "guest's nearest atoms' distances, Å": {"B": [1.95, 1.95, 2.03, 2.03]}, "guest's moment, μB": 2.04, "relaxation volume, Å³": 25.9, "guest's moment in the other methods, μB": {"PBEsol": 0.95, "RPBE": 1.34, "optB86b-vdW": 1.03}, "atoms around the guest (x y z from it, Å)": "B -0.74 1.81 0.00; B 0.74 1.81 0.00; B 1.71 -1.09 0.00; B -1.71 -1.09 0.00; Hf 1.69 0.78 -1.82; Hf 1.69 0.78 1.82; Hf -1.69 0.78 -1.82; Hf -1.69 0.78 1.82; Hf 0.00 -1.94 -1.76; Hf 0.00 -1.94 1.76; B 3.22 -0.13 0.00; B -3.22 -0.13 0.00; B -1.61 -2.84 0.00; B 1.61 -2.85 0.00; B -1.91 2.77 0.00; B 1.91 2.77 0.00; B 0.00 -0.11 -3.48; B 0.00 -0.11 3.48"}, "the highest saddle, in r²SCAN": {"on a hop in which": "the guest moves 1.19 Å", "guest's nearest atoms' distances, Å": {"B": [1.89, 2.01, 2.23, 2.37, 2.37], "Hf": [1.97, 2.21]}, "guest's Bader charge, e": 0.1, "guest's Bader volume, Å³": 9.3, "guest's moment, μB": 0.63, "relaxation volume, Å³": 19.6, "atoms around the guest (x y z from it, Å)": "B 0.49 -0.68 -1.70; Hf 0.56 1.81 0.55; B -1.28 0.35 -1.51; Hf -1.33 -1.70 0.46; B 0.42 -0.57 2.12; B 1.92 0.34 -1.34; B -1.13 0.35 2.05; Hf 2.00 -1.53 0.41; B 0.40 -2.40 -1.39; B -1.16 2.18 -1.36; B 1.98 0.38 2.16; Hf -2.68 1.24 0.37; B -2.78 -0.58 -1.40; B 0.40 -2.41 2.17; B 1.98 2.21 -1.37; B -1.16 2.23 2.18; Hf 0.40 1.26 -3.11; B 0.40 3.13 -1.41"}, "path": {"about": "Energies here are r²SCAN's with the quicker settings, over form A, which is the lowest with the final ones. These hops can be repeated without end, and each round advances the guest by 1.57 Å along [1 0 0] on average.", "forms": {"A": {"energy, eV": 0.0, "form": "The guest is on a site of B, 0.11 Å from its centre. Empty or shared site: B (1.7 Å from the guest). An atom of B (2.0 Å from the guest) lies off the sites, 1.47 Å from an atom of B. An atom of B (2.0 Å from the guest) lies off the sites, 1.47 Å from an atom of B."}, "B": {"energy, eV": 1.34, "form": "The guest lies off the sites, 1.24 Å from the nearest."}, "C": {"energy, eV": 1.37, "form": "The guest lies off the sites, 1.24 Å from the nearest."}}, "hops": [{"from": "B", "to": "C", "in which": "the guest moves 1.19 Å", "top, eV": 1.83}, {"from": "C", "to": "B", "in which": "the guest moves 1.19 Å", "top, eV": 1.83}]}, "run_times": ["r²SCAN relaxation of the perfect supercell, in our DFT code (192 atoms): 156 s on 16 vCPUs (AMD EPYC).", "r²SCAN single points at the full cutoff, on the fine mesh with a search for lower electronic states, and on the coarse mesh, in our DFT code (192 atoms): 984 s on 32 vCPUs (AMD EPYC).", "single points in PBEsol, RPBE, optB86b-vdW, in our DFT code (192 atoms): 510 s on 8 vCPUs (AMD EPYC).", "relaxations of a reference crystal or molecule in each functional, in our DFT code, 8 runs (2 to 36 atoms): 9 to 60 s each on 8 vCPUs (AMD EPYC, Intel Xeon).", "a search for forms and paths with the learned potential PET-OMat-S 1.0, which only proposes structures (193 atoms): 1,532 s on 8 vCPUs (Intel Xeon).", "a stretch of the search for the lowest path, which is many r²SCAN relaxations and elastic bands, in our DFT code, 2 runs (193 atoms): 5 to 2,718 s each on one H100.", "r²SCAN single points at the full cutoff, on the fine mesh with a search for lower electronic states, and on the coarse mesh, in our DFT code, 4 runs (193 atoms): 44 to 91 s each on one H100.", "single points in PBEsol, RPBE, optB86b-vdW, in our DFT code (193 atoms): 142 s on one H100."]}